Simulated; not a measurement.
{"reaction": "InCl3 + SiH2I2 → InCl2I + SiH2ClI", "what": "Exchange of ligands in the gas: Cl on In changes places with I on the Si of SiH2I2.", "about": "One reaction of two uncharged molecules in the gas. The first is a precursor for atomic layer or chemical vapour deposition, a fragment of one or the product of its earlier exchanges, and the other a co-reactant, etchant, by-product or radical that it may meet. Such reactions run where doses overlap, and are only analogues of those on a surface. The reaction was listed by rule, so the same pair may react faster in another way, and its molecules may never have been made. Each is taken as a monomer, though some, such as BH3 and many of Al's, dimerise. Formulas show which atoms are joined, and no multiple bonds.", "method": {"program": "PySCF 2.15.1, in Gaussian basis sets with density fitting. Elements beyond Kr have scalar-relativistic core potentials, and lighter ones no relativity.", "search": "The learned potential OrbMol-v2 searched each molecule's shapes, conformers and spins. It sought the path from random guesses with the bonds half made, and by drawing the free molecules together, and followed each saddle down on both sides. Isomers of one complex are taken to interconvert freely.", "structures": "The lowest few forms of each molecule and the lowest path's saddles were relaxed in ωB97X-D3(BJ), in def2-TZVP with def2-SVP on C and H. So were that path's intermediates, and the reactants' complex and the deepest one where the potential binds them by over 34 kJ/mol, in one whole spin. That functional also gave the harmonic vibrations (by finite differences), the dipoles, the Mayer bond orders and the Hirshfeld charges, whose free atoms are spherical, spin-restricted Hartree–Fock ones.", "energies": "Single points on those structures in def2-TZVPD, with no counterpoise correction. ωB97M-V is the main method, and each molecule has the spin that is lowest in it. Open shells are unrestricted, and so is a singlet saddle, pair's complex or molecule with a partly filled d shell, where ωB97X-D3(BJ) finds that lower. Those states were tested for stability only in that functional, from which the others start. The d⁰ molecules of Cr, Ru and Os were tested too, unless a doubt says otherwise, but are taken as open shells only where all four functionals prefer that by 8 kJ/mol or more, since exact exchange favours it. Other singlet molecules are restricted and untested. r²SCAN has no exact exchange, and usually puts barriers too low. Spin–orbit coupling is left out, but for the levels of free O, OH and halogen atoms, which are from separate first-order PBE0 runs in our DFT code.", "CCSD(T)": "On restricted Hartree–Fock orbitals with a frozen core, in def2-TZVPP, plus MP2's change on going to def2-QZVPP. It isn't extrapolated to a complete basis. Transition metals' outer s and p shells, and the d shells of Ga to Br and In to I, are correlated in these valence bases with no counterpoise correction, which overbinds their saddles and complexes (by up to 26 kJ/mol, or 39%, in a few tests in MP2).", "thermal_terms": "Ideal gases at 1 bar, of rigid rotors with unscaled harmonic vibrations, each in one conformer. The entropy of modes under about 100 cm⁻¹ is damped by Grimme's formula. All the methods share these terms.", "rates": "Transition-state theory from the free reactants over each saddle, with Eckart's tunnelling. That is in series with their meeting, as hard spheres 5 Å across, and with the products' parting, by detailed balance with such a meeting (or for a single product, with its falling apart at kT/h). They're forward rates, in the limit of high pressure, with any complex in a steady state. An error of 10 kJ/mol changes one eightfold at 300 °C. The shared entropies' error can be tenfold too, and isn't in the spread."}, "known_errors": ["Against measurements on small molecules, ωB97M-V missed three of our five marks. Its reaction enthalpies are off by 7 kJ/mol on average (8%) in 27 cases with no transition metal, which passed, and by 20 (24%) in 14 with one, which missed. Its 16 rates of abstraction are off threefold on average, which passed. Its 12 other rates are off twentyfold, and their changes between like cases by 106%, which missed. The worst are its only two of transition metals: Ti(NMe2)4 with NH3 is ten million times too slow, for no known reason, and Fe(CO)4 with H2, which changes spin, 20,000 times too fast. Its 20 activation energies are off by 7 kJ/mol (42%), which missed. In that order CCSD(T), which lacks that Ti case, is off by 6%, 16%, elevenfold, eightfold and 21%. Four more cases have no calculated rate. Nearly all the rates are of silanes and germanes, and none is of Mo, W, Ru, Rh or Ir, nor of an exchange between centres, a silylation, an addition to an oxo or a transfer of O.", "In 47 random cases with a rate, most of them small, a separate search from other random starts gave one over ten times higher in 1 (2%), by 300,000 times, and over ten times lower in 2.", "DFT refines only the potential's lowest saddle for a stage, unless that fails. "], "molecules": {"InCl3": {"spin": "singlet", "reacting_bonds": ["In–Cl 2.28 Å, order 1.06"], "charges_e": ["In +0.67"], "dipole_D": 0.01, "symmetry_number": 6}, "SiH2I2": {"spin": "singlet", "reacting_bonds": ["Si–I 2.41 Å, order 1.18"], "charges_e": ["Si +0.24"], "dipole_D": 0.84, "symmetry_number": 2}, "InCl2I": {"spin": "singlet", "reacting_bonds": ["In–I 2.58 Å, order 1.14"], "charges_e": ["In +0.58"], "dipole_D": 1.42, "symmetry_number": 2}, "SiH2ClI": {"spin": "singlet", "reacting_bonds": ["Si–Cl 2.04 Å, order 1.18"], "charges_e": ["Si +0.30"], "dipole_D": 1.06, "symmetry_number": 1}}, "reaction_enthalpy_at_298_K_kJ_mol": {"ωB97M-V": -44.7, "PW6B95-D3(BJ)": -44.5, "PBE0-D3(BJ)": -42.6, "r²SCAN-D4": -44.3, "CCSD(T)": -44.5, "range": "2.1 kJ/mol, 5% of their mean size", "signs": "agree"}, "of_which_zero_point_kJ_mol": 0.9, "reaction_entropy_at_298_K_J_mol_K": 13.0, "ωB97M-V_reaction_free_energy_at_1_bar_kJ_mol": {"100 °C": -49.5, "200 °C": -50.8, "300 °C": -52.0, "400 °C": -53.3}, "paths": [{"whole_spin": "singlet", "tries": 192, "path": "The lowest found. A lower one may exist.", "stages": [{"saddle_between": "the reactants' complex and the products' complex, by descents in DFT", "imaginary_mode_cm-1": "130i", "enthalpy_over_the_free_reactants_at_298_K_kJ_mol": {"ωB97M-V": 23.0, "PW6B95-D3(BJ)": 15.7, "PBE0-D3(BJ)": 13.4, "r²SCAN-D4": 16.9, "CCSD(T)": 19.3, "range": "9.6 kJ/mol, 54% of their mean size", "signs": "agree"}, "of_which_zero_point_kJ_mol": 2.8, "entropy_at_298_K_J_mol_K": -170.3, "parting": ["In–Cl 2.49 Å, order 0.52", "Si–I 2.75 Å, order 0.64"], "forming": ["In–I 2.69 Å, order 0.70", "Si–Cl 2.34 Å, order 0.67"], "charge_on_the_first_reactants_atoms_e": -0.09, "structure_Å": "In 0.00 0.00 0.00; Cl -2.16 -0.82 -0.92; Cl 0.08 2.29 -0.13; Cl 1.66 -1.32 -0.89; I -1.04 -1.03 2.26; Si -2.55 -2.58 0.57; H -1.40 -3.42 0.20; H -3.74 -2.76 -0.29; I -3.61 -3.47 2.61"}], "lowest_complexes_found": [{"what": "the products' complex", "enthalpy_over_the_free_reactants_at_298_K_kJ_mol": {"ωB97M-V": -81.3, "PW6B95-D3(BJ)": -82.1, "PBE0-D3(BJ)": -80.6, "r²SCAN-D4": -76.8, "range": "5.3 kJ/mol, 7% of their mean size", "signs": "agree"}, "entropy_at_298_K_J_mol_K": -155.4, "parting": ["In–Cl 3.97 Å, order 0.00", "Si–I 4.02 Å, order 0.02"], "forming": ["In–I 2.61 Å, order 1.04", "Si–Cl 2.02 Å, order 1.24"], "other_bonds_between_the_two": ["In–I 2.92 Å, order 0.39"], "charge_on_the_first_reactants_atoms_e": -0.18}, {"what": "the reactants' complex", "enthalpy_over_the_free_reactants_at_298_K_kJ_mol": {"ωB97M-V": -45.3, "PW6B95-D3(BJ)": -46.0, "PBE0-D3(BJ)": -46.9, "r²SCAN-D4": -43.7, "range": "3.2 kJ/mol, 7% of their mean size", "signs": "agree"}, "entropy_at_298_K_J_mol_K": -152.8, "parting": ["In–Cl 2.33 Å, order 0.93", "Si–I 2.47 Å, order 0.99"], "forming": ["In–I 2.87 Å, order 0.42", "Si–Cl 3.44 Å, order 0.06"], "charge_on_the_first_reactants_atoms_e": -0.27}]}], "rates": {"°C": [100, 200, 300, 400], "log10_rate_constant_cm3_per_molecule_and_s": {"ωB97M-V": [-18.6, -17.9, -17.3, -17.0], "PW6B95-D3(BJ)": [-17.6, -17.1, -16.7, -16.4], "PBE0-D3(BJ)": [-17.3, -16.8, -16.5, -16.2], "r²SCAN-D4": [-17.8, -17.2, -16.8, -16.5], "CCSD(T)": [-18.1, -17.5, -17.0, -16.7], "range": [1.3, 1.1, 0.8, 0.8]}, "ωB97M-V_log10_chance_per_collision": [-8.9, -8.2, -7.7, -7.4], "ωB97M-V_limited_at_300_°C_by": "a saddle", "ωB97M-V_tunnelling_factor_at_the_highest_saddle": [1.0, 1.0, 1.0, 1.0]}, "run_times": ["search over shapes, conformers and spins, with the learned potential OrbMol-v2, 4 runs (4 to 5 atoms): 13 to 14 s each on 4 vCPUs (AMD EPYC).", "ωB97X-D3(BJ) relaxations and vibrations, and single points in four functionals, in PySCF, 2 runs (4 atoms): 74 to 94 s each on 8 vCPUs (AMD EPYC).", "ωB97X-D3(BJ) relaxations and vibrations, and single points in four functionals, in PySCF, 2 runs (5 atoms): 95 to 118 s each on 4 vCPUs (AMD EPYC).", "search for a reaction's path, with the learned potential OrbMol-v2, 2 runs (9 atoms): 199 to 376 s each on 16 vCPUs (AMD EPYC).", "ωB97X-D3(BJ) saddle search and vibrations, and single points in four functionals, in PySCF (9 atoms): 1,892 s on 16 vCPUs (AMD EPYC).", "ωB97X-D3(BJ) relaxation of a complex, its vibrations, and single points in four functionals, in PySCF, 2 runs (9 atoms): 567 to 801 s each on 16 vCPUs (AMD EPYC, Intel Xeon).", "CCSD(T) in a triple-zeta basis, and MP2 in that and a quadruple-zeta one, in PySCF (9 atoms): 2,500 s on 32 vCPUs (AMD EPYC).", "CCSD(T) in a triple-zeta basis, and MP2 in that and a quadruple-zeta one, in PySCF, 3 runs (4 to 5 atoms): 119 to 122 s each on 8 vCPUs (AMD EPYC).", "CCSD(T) in a triple-zeta basis, and MP2 in that and a quadruple-zeta one, in PySCF (5 atoms): 82 s on 4 vCPUs (AMD EPYC)."]}